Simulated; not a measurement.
{"formula": "CeRhIrGe2", "space_group": "P4/nmm", "property": "magnetic ground state among collinear orders", "method": {"name": "r²SCAN", "program": "dft", "known_error": "On compounds of Ce, Yb and the actinides in our tests, it told rightly whether a magnet has a net moment or is an antiferromagnet in 29 of 41, and gave moments to 30 of 43 that have no magnetic order. Its competing phases and elements may have used any of our builds. Put on one zero, their energies agreed within 0.13 meV per atom in nine of ten, but about one magnetic run in fifty ended in another state."}, "notes": ["The moments are spins alone, and a site's is that within a sphere whose radius is about 0.4 of its atom's shortest bond.", "The values with spin–orbit coupling rest on a further run, with no atom moved and the spins started along c. All the others leave it out. A small change in Ce's spin doesn't show that the coupling matters little.", "r²SCAN leaves the 4f electron of trivalent Ce at the Fermi level, which can make an insulator a metal. A partly filled 4f shell has several states in r²SCAN, and a calculation can end in one that is up to 0.1 eV per atom above the lowest.", "r²SCAN can give a metal moments that are too large, or that the real one lacks, and can choose the wrong order.", "The moment on Ce is the spin alone, without the orbital moment, which opposes the spin and is usually larger."], "caution": "Some of these results are doubtful; see the notes after them.", "values": {"magnetic_order": "antiferromagnetic", "kind_of_order_is_decided_in_this_method": false, "net_moment_μB_per_formula_unit": 0.0, "site_moments_μB": {"Ce": [0.84, -0.84]}, "with_spin_orbit": {"sizes_of_spin_moments_μB": {"Ce": 0.8}}, "without_it_on_the_same_k_points": {"sizes_of_spin_moments_μB": {"Ce": 0.83}}, "list_of_orders": [{"order": "the ground state's order (spins opposed in half of the Ce–Ce pairs at 4.27 Å, half at 5.72 Å and half at 5.97 Å)", "energy_meV_per_magnetic_atom": -0.4}, {"order": "parallel spins", "energy_meV_per_magnetic_atom": 0}, {"order": "spins opposed in none of the Ce–Ce pairs at 4.27 Å, all at 5.72 Å and none at 5.97 Å", "energy_meV_per_magnetic_atom": 1.1}, {"order": "spins opposed in all of the Ce–Ce pairs at 4.27 Å, half at 5.72 Å and half at 5.97 Å", "energy_meV_per_magnetic_atom": 2.1}]}, "structure": {"origin_choice": 2, "cell": {"a": 4.273, "c": 10.004}, "sites": [["Ce", "2c", 0.25, 0.25, 0.2573], ["Rh", "2a", 0.75, 0.25, 0], ["Ir", "2c", 0.25, 0.25, 0.6283], ["Ge", "2b", 0.75, 0.25, 0.5], ["Ge", "2c", 0.25, 0.25, 0.8718]], "relaxed_in": "r²SCAN", "starting_structure": "a guess, made by putting other elements into another crystal's structure, and relaxing or resizing it with learned potentials"}, "ground_state": {"method": "r²SCAN", "program": "dft", "energy_above_hull_meV_per_atom": 0}, "notes_on_the_results": {"notes": ["By their coarse meshes of k-points, the list's energies can be several meV off.", "The magnetic order is undecided, since the lowest states are too close to rank with confidence. One of them has a net moment of 0.8 μB per formula unit, and the values are for another. Spins are opposed in half of the Ce–Ce pairs at 4.27 Å and in half at 5.72 Å. The spins form (100) layers 2.1 Å apart, two up and two down.", "This is the lowest state found from seven collinear starts. The list's distances and energies, per Ce, are from rougher runs with fewer k-points, on the structure relaxed from parallel spins. With the full k-points, and relaxed only where that promised a gain, this state lies 0.3 meV per Ce below parallel spins. Relaxing this order promised next to no gain, so its structure is the one to which the parallel start relaxed. The list leaves out further states, from +5.3 up."]}}